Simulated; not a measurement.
{"series": "Tensile strength of grain boundaries in Cu (fcc): symmetric tilt about [11-2]", "what_changes": "the tilt angle, which is 0° on (1-10)", "about": "These values are gathered from the members' own records, and the series may have further members that aren't given here. A pair of members is compared in the methods that have both. The methods disagree on it if two put it in opposite orders, each by more than any stated margin, and it's otherwise too close to tell if one is within that margin. Signs are counted likewise. A percentage is null where the mean size is within the margin. Agreement between methods doesn't show that they're right.", "quantities": [{"quantity": "the ideal tensile strength, in GPa", "methods_and_checks": ["Plane-wave PAW DFT in VASP 6.6.1 (our patched build, which its runs name), at 0 K, without vibrations or spin–orbit coupling. A periodic bicrystal is stretched along its boundaries' normal, with its width held at the bulk's and no shear strain, and its atoms are relaxed at each step. The strength is the highest normal stress on that path. r²SCAN, PBEsol and RPBE each have a path of their own, on their own lattice and with their own random shaking. The cell is too small for a crack or a dislocation to start locally, so this is an ideal strength, far above a real one. In our tests, other shaking and a finer k-mesh changed 15 strengths of six boundaries by a median 2%, but one by over 10% (Cu with Bi), and moved Cu's stresses before the peak by up to 9% of its strength, and Al's by about 5%. Merely rerunning an Ir boundary that rearranges changed its strength by up to 12%. Doubling the cell's narrow side lowered the strength of Mo's Σ5 (310) by 11%, and made the Σ3 (111) of Mo and W give way sooner too, but didn't change that of NiAl's Σ5 (310). A second code, our DFT code, with the unstretched cell's height and shear relaxed, gave seven r²SCAN strengths from 5% lower to 0.5% higher. Ideal strengths of grain boundaries have no lab check, as real ones fail from flaws at far lower stresses."], "members": [{"member": "63°, Σ11 (113)[1-10] symmetric tilt boundary", "r²SCAN": 22.3, "PBEsol": 23.7, "RPBE": 17.0}, {"member": "85°, Σ59 (7-13)[11-2] symmetric tilt boundary", "note": "In r²SCAN, the boundary left its starting form before its highest stress, as neighbours slid by over 1 Å, so that is a rearranged structure's. In PBEsol and RPBE, the boundary gave way in part before its highest stress, so that is a rearranged structure's, and may depend much on the steps and the shaking.", "r²SCAN": 17.0, "PBEsol": 19.8, "RPBE": 12.7}, {"member": "102°, Σ5 (210)[001] symmetric tilt boundary", "r²SCAN": 19.2, "PBEsol": 21.4, "RPBE": 14.8}, {"member": "123°, Σ35 (513)[11-2] symmetric tilt boundary", "note": "In r²SCAN, PBEsol and RPBE, the boundary left its starting form before its highest stress, as neighbours slid by over 1 Å, so that is a rearranged structure's.", "r²SCAN": 18.7, "PBEsol": 19.8, "RPBE": 14.0}, {"member": "136°, Σ7 (321)[-111] symmetric tilt boundary", "r²SCAN": 15.6, "PBEsol": 17.7, "RPBE": 12.2}, {"member": "180°, Σ3 (111)[1-10] symmetric tilt boundary", "r²SCAN": 24.7, "PBEsol": 26.0, "RPBE": 18.8}], "agreement": {"margin": 1.3, "all methods": {"on_each_member's_sign": {"agree": 6, "disagree": 0}, "on_each_pair's_order": {"agree": 12, "disagree": 0, "too_close_to_tell": 3}}, "PBEsol against r²SCAN": {"on_each_member's_sign": {"agree": 6, "disagree": 0}, "on_each_pair's_order": {"agree": 13, "disagree": 0, "too_close_to_tell": 2}, "mean_difference": 1.82, "mean_absolute_difference_as_percent_of_the_mean_size": 9.3, "mean_absolute_difference_in_changes_between_members_as_percent_of_their_mean_size": 19.2}, "RPBE against r²SCAN": {"on_each_member's_sign": {"agree": 6, "disagree": 0}, "on_each_pair's_order": {"agree": 12, "disagree": 0, "too_close_to_tell": 3}, "mean_difference": -4.67, "mean_absolute_difference_as_percent_of_the_mean_size": 23.8, "mean_absolute_difference_in_changes_between_members_as_percent_of_their_mean_size": 25.5}}}, {"quantity": "its change from that of the perfect crystal, or of the weaker grain where they differ, in per cent", "methods_and_checks": ["Plane-wave PAW DFT in VASP 6.6.1 (our patched build, which its runs name), at 0 K, without vibrations or spin–orbit coupling. A periodic bicrystal is stretched along its boundaries' normal, with its width held at the bulk's and no shear strain, and its atoms are relaxed at each step. The strength is the highest normal stress on that path. r²SCAN, PBEsol and RPBE each have a path of their own, on their own lattice and with their own random shaking. The cell is too small for a crack or a dislocation to start locally, so this is an ideal strength, far above a real one. In our tests, other shaking and a finer k-mesh changed 15 strengths of six boundaries by a median 2%, but one by over 10% (Cu with Bi), and moved Cu's stresses before the peak by up to 9% of its strength, and Al's by about 5%. Merely rerunning an Ir boundary that rearranges changed its strength by up to 12%. Doubling the cell's narrow side lowered the strength of Mo's Σ5 (310) by 11%, and made the Σ3 (111) of Mo and W give way sooner too, but didn't change that of NiAl's Σ5 (310). A second code, our DFT code, with the unstretched cell's height and shear relaxed, gave seven r²SCAN strengths from 5% lower to 0.5% higher. Ideal strengths of grain boundaries have no lab check, as real ones fail from flaws at far lower stresses."], "members": [{"member": "63°, Σ11 (113)[1-10] symmetric tilt boundary", "r²SCAN": -3.2, "PBEsol": -1.3, "RPBE": -3.0}, {"member": "85°, Σ59 (7-13)[11-2] symmetric tilt boundary", "note": "In r²SCAN, the boundary left its starting form before its highest stress, as neighbours slid by over 1 Å, so that is a rearranged structure's. In PBEsol and RPBE, the boundary gave way in part before its highest stress, so that is a rearranged structure's, and may depend much on the steps and the shaking.", "r²SCAN": -26.3, "PBEsol": -17.7, "RPBE": -27.7}, {"member": "102°, Σ5 (210)[001] symmetric tilt boundary", "r²SCAN": -15.5, "PBEsol": -9.3, "RPBE": -13.9}, {"member": "123°, Σ35 (513)[11-2] symmetric tilt boundary", "note": "In r²SCAN, PBEsol and RPBE, the boundary left its starting form before its highest stress, as neighbours slid by over 1 Å, so that is a rearranged structure's.", "r²SCAN": -16.5, "PBEsol": -15.2, "RPBE": -17.4}, {"member": "136°, Σ7 (321)[-111] symmetric tilt boundary", "r²SCAN": -30.2, "PBEsol": -24.3, "RPBE": -28.0}, {"member": "180°, Σ3 (111)[1-10] symmetric tilt boundary", "r²SCAN": -0.3, "PBEsol": 0.2, "RPBE": -0.2}], "agreement": {"margin": 10.0, "all methods": {"on_each_member's_sign": {"agree": 3, "disagree": 0, "too_close_to_tell": 3}, "on_each_pair's_order": {"agree": 7, "disagree": 0, "too_close_to_tell": 8}}, "PBEsol against r²SCAN": {"on_each_member's_sign": {"agree": 3, "disagree": 0, "too_close_to_tell": 3}, "on_each_pair's_order": {"agree": 7, "disagree": 0, "too_close_to_tell": 8}, "mean_difference": 4.07, "mean_absolute_difference_as_percent_of_the_mean_size": 26.5, "mean_absolute_difference_in_changes_between_members_as_percent_of_their_mean_size": 26.9}, "RPBE against r²SCAN": {"on_each_member's_sign": {"agree": 4, "disagree": 0, "too_close_to_tell": 2}, "on_each_pair's_order": {"agree": 11, "disagree": 0, "too_close_to_tell": 4}, "mean_difference": 0.3, "mean_absolute_difference_as_percent_of_the_mean_size": 7.0, "mean_absolute_difference_in_changes_between_members_as_percent_of_their_mean_size": 11.6}}}]}